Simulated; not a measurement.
{"property": "local vibrational modes of a defect", "host": "β-Ga₂O₃", "formula": "Ga2O3", "defect": "Be on a site of Ga paired with Sn on a site of Ga", "symbol": "Be_Ga–Sn_Ga", "charge": "+1", "space_group_of_the_host": "C2/m", "series": ["Local modes of Be on a site of Ga paired with another defect, in β-Ga₂O₃", "Local modes of Be_Ga–Sn_Ga in β-Ga₂O₃, by charge", "Local modes of Be_Ga–Sn_Ga(+1) across hosts"], "method": "Every value is calculated by DFT, and not measured, in the plane-wave PAW program VASP 6.6.1, and is in the meta-GGA r²SCAN unless it's under another method's name. The cell has 80 sites, on the lattice of r²SCAN in our DFT code, with one mean-value k-point, a cutoff of 500 eV and the PAW files Be, Ga_d_GW, O_GW_new and Sn_d. Its charge has a uniform background, and its forces no correction for that. Each run began with a rough one in PBEsol, from neutral atoms, whose mismatch in charge can set off a BRMIX warning there. The form and spin that it starts from were the lowest at this charge in HSE06, in a search of many sites, shapes and spins in our DFT code, on an earlier build, in which this charge is stable for some Fermi levels. That leaves out states whose carrier spreads into the host's bands. Such a search misses a lower form in about 4% of cases. r²SCAN relaxed that start, and moved the light atom (Be#1) by ±0.02 Å along three axes. The other force constants began as the perfect supercell's in r²SCAN, with guessed springs for new bonds. Those that a local mode needs were then calculated, by further moves along it, until at least 95% of it lay along calculated moves. That analysis is by our own code. To compare methods, the screened hybrid HSE06 and the GGAs PBEsol and RPBE were each set to relax the defect in that cell, and to move one light atom there along its stiffest axis. All keep that one lattice. Each method's own would change its values. There is no dispersion term, spin–orbit coupling, temperature or zero-point expansion of the lattice.", "lab_check": "For modes of heavier atoms, r²SCAN passed a check against 45 measured lines in semiconductors, with none in an oxide. It found no mode for one. Its harmonic values of the rest were 2.0% off on average and 9% at worst, and its changes between defects in one host were 8% off, with the right sign in 269 of the 270 that were over 3%. HSE06 was about 2% off, and PBEsol and RPBE 3 to 4% too low. Over both H and heavier atoms, 45 isotope shifts were 4.6% off. Most of the measured lines were read in abstracts, reviews and tables, and no mode in a gap of the host's bands was among them.", "known_error": "In 95 defects in oxides, nitrides and other crystals with wide gaps, a cell of about twice this size changed local modes by 0.5% on average and 2.6% at most, but for one that relaxed otherwise. A 2×2×2 k-mesh changed those of about 120 defects by 0.2% on average and 3% at most. Harder PAW files at 950 eV changed 115 defects' modes by 0.5% on average and 7% at most. Moving every atom changed three defects' by at most 0.2%. A mode near a band's edge can count as local in one cell and not in another, and one can be missed if it's weakly localised, above all in a gap, or if it lies mostly on a displaced neighbour. Under 1,000 cm⁻¹ HSE06's values, which come from its forces, are now and then rough. ", "definitions": "A local mode here lies outside the perfect crystal's phonon bands (over 1% above their top, or in a gap and 2.5% clear of them), and has at least 30% of its kinetic energy on the light atoms and their neighbours. The defect's other atoms may have modes of their own, which are given apart, and only where they were calculated and lie over 2% above the bands. The point group is that of the atoms within about 3 Å of the defect, to 0.05 Å. Modes that it makes degenerate are given as one, at their mean, since the cell's shape and its k-points can split them, and can lower the point group too. Wavenumbers are harmonic unless they're called anharmonic, and are for each element's commonest isotope. Whether a mode shows in infrared absorption or Raman scattering isn't calculated. A light atom's force constants and own wavenumbers are with every other atom held, along its three principal axes, and aren't lines of a spectrum. Its quartiles are those of the wavenumbers among which its kinetic energy along that axis is shared once all atoms move. Inside the host's bands these are rough, since they rest mostly on the perfect crystal's force constants, and are no sharp lines. A small v is a vacancy.", "notes": ["PBEsol has no values, as by our test it relaxed to another structure, or put the unpaired electrons elsewhere.", "RPBE has no values, as by our test it relaxed to another structure, or put the unpaired electrons elsewhere."], "structure_in_r²SCAN": {"shape": "One Be lies on a 4-fold site of Ga, with 4 O at 1.61 to 1.84 Å. One Sn lies on a 6-fold site of Ga, with 6 O at 2.02 to 2.11 Å. Those two atoms are 3.29 Å apart.", "point_group": "Cs", "atoms_Å": {"Be#1": "0.000 0.000 0.000", "O#2": "0.847 -1.363 0.081", "O#3": "0.850 1.360 0.079", "O#4": "-1.309 -0.002 1.067", "O#5": "-0.471 -0.006 -1.778", "Sn#6": "-3.265 0.000 0.406"}, "largest_force_left_eV/Å": 0.007}, "electrons_in_r²SCAN": {"net_spin_μB": 1, "moments_in_the_atoms'_spheres_μB": {"O#2": 0.08, "O#3": 0.08, "O#5": 0.63}, "least_gap_within_one_spin_at_the_k_point_eV": 0.54, "energies_of_other_net_spins_above_it_unrelaxed_eV": {"3 μB": 3.94}}, "top_of_the_host's_phonon_bands_in_r²SCAN": "809 cm⁻¹, from the force constants of a perfect cell of 170 sites. Those lack the long-range field of the longest longitudinal optical waves, which may lie higher, or in a gap. Without that field a gap among the optical bands can also close, and a mode in it then isn't listed.", "local_modes": "In r²SCAN none was found about Be#1, whose motion is shared among the host's own modes, or only weakly localised.", "light_atoms_in_r²SCAN": [{"atom": "Be#1", "neighbours_Å": {"O#3": 1.606, "O#2": 1.606, "O#4": 1.689, "O#5": 1.84}, "principal_axes": [{"axis": "0.00 1.00 0.00", "force_constant_eV/Å²": 16.3, "own_wavenumber_cm⁻¹": 701, "quartiles_cm⁻¹": [490, 810, 810]}, {"axis": "0.97 -0.01 -0.25", "force_constant_eV/Å²": 12.9, "own_wavenumber_cm⁻¹": 624, "quartiles_cm⁻¹": [480, 650, 740]}, {"axis": "-0.25 0.00 -0.97", "force_constant_eV/Å²": 4.11, "own_wavenumber_cm⁻¹": 352, "quartiles_cm⁻¹": [300, 330, 410]}]}], "own_wavenumber_of_Be#1_along_its_stiffest_axis": {"by_method_cm⁻¹": {"r²SCAN": 701, "HSE06": 778}, "methods'_range_as_%_of_their_mean": 10.5}, "bonds_by_method_Å": {"mean from Be#1 to O#3 and O#2": {"r²SCAN": 1.606, "HSE06": 1.592}}, "host_crystal": {"primitive_cell_Å": ["0.0000 3.0398 0.0000", "-1.3888 0.0000 5.6410", "6.1283 -1.5199 0.0022"], "supercell_matrices": {"80 sites": [[-1, 1, -1], [2, 0, -1], [-3, -1, -1]]}}, "run_times": ["r²SCAN relaxation, force constants and local modes, in VASP, in the small cell (80 atoms): 4,894 s on 16 vCPUs (Intel Xeon).", "HSE06 relaxation and displacements, in VASP, in the small cell (80 atoms): 8,947 s on 32 vCPUs (AMD EPYC).", "PBEsol relaxation and displacements, in VASP, in the small cell (80 atoms): 1,985 s on 16 vCPUs (AMD EPYC).", "RPBE relaxation and displacements, in VASP, in the small cell (80 atoms): 1,795 s on 16 vCPUs (AMD EPYC).", "r²SCAN single point at another spin, in VASP, in the small cell (80 atoms): 409 s on 16 vCPUs (AMD EPYC)."]}